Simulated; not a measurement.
{"material": "P6₃/mmc V₂AlC(0001) on Pbcm CaNb₂O₄(010)", "family": "metals on semiconductors and insulators", "design": {"substrate": "CaNb2O4", "film": "V2AlC", "fit": 1}, "method": "One abrupt interface between two stoichiometric slabs in vacuum, at 0 K, with the film strained to the substrate. Indices are on the axes of each space group's standard setting. Each crystal was relaxed beforehand in r²SCAN+rVV10 in VASP. The learned potential PET-MAD ranked its faces and endings, and with D3 chose the arrangement, and but for magnetic metals and some other magnets set the film's thinning and inner displacements and each slab's far face, which DFT holds as they are. r²SCAN+rVV10 in our DFT code (PAW, 480 eV, dipole correction) relaxed up to 6 Å on each side of the interface, and the same atoms of each slab alone, for up to three pairs of endings. The values are those of the pair with the highest work of separation less the cost of its two cuts, which is the potential's less what the bare slabs gain in DFT. Band edges are those of the unstrained bulk crystals in HSE06, plus any spin–orbit shift from r²SCAN in VASP, lined up by the atoms' potentials in each slab's middle, and followed to the interface along any field there.", "check_against_measurements": {"summary": "The barriers were compared with published measurements on 249 pairs, whatever face was measured and with a pair's two barriers related by its measured gap, and were 0.45 eV off for electrons and 0.53 for holes (root mean square), with the largest misses on wide gaps. Their differences between two substrates under one metal beat predicting none, though for electrons only narrowly without the gaps of over 5 eV, but those between two metals on one substrate didn't: they were 0.44 eV off against 0.38, though 70% of those measured at 0.2 eV or more had the right sign. The works were compared with those of 62 pairs, mostly from liquid drops on ceramics or glass and then raised by 28% (the median by which the solid metals' calculated surface energies exceed their liquids' measured surface tensions), and were 0.76 J/m² too high on average, most of all on nitrides, SiC and diamond, and their differences were worse than predicting none (1.04 against 0.54 J/m²). The dipole is unchecked. Where two metals' barriers were calculated to differ by 0.65 eV or more, the measured difference was typically a third of that, so a ranking of metals is the calculation's, and may not hold in real contacts. The 25 electron barriers that were calculated at 0.6 eV or less, with 1.5 eV or more for holes, were 0.5 eV too low on average. About a fifth of the library was added after this comparison: most of its magnets, ordered alloys and semimetals, every crystal of over 24 atoms, and those with Pr, Nd or a noble gas. Eleven electron barriers with those metals, seven of them Cr's, were then 0.77 eV off, or 0.43 without Cr on BN, which was 2.2 eV too low. Three more were stopped unfinished.", "properties": {"electron barrier": {"bar": "missed, with an error in a change of substrate of 0.63 eV, against a bar of 0.40 and 1.31 for predicting no change", "least_change_taken_as_resolved": "0.65 eV"}, "hole barrier": {"bar": "missed, with an error in a change of substrate of 0.80 eV, against a bar of 0.40 and 1.71 for predicting no change", "least_change_taken_as_resolved": "0.8 eV"}}, "failed": {"a barrier's change between two metals on one substrate": "an error of 0.44 eV, against a bar of 0.40 and 0.38 for predicting no change", "work of separation": "an error in a change of 1.04 J/m², against a bar of 0.45 and 0.54 for predicting no change"}}, "known_limit": "Against measurements of liquid metals on crystals with a gap, this method's works of separation did worse than predicting no change. They are those of ideal, clean faces, and can be many times the measured ones, above all on diamond, SiC and nitrides.", "warnings": ["Only those faces of CaNb₂O₄ that have small cells were tried, so it may have one of lower energy.", "Nothing tests how far the two crystals would react in time, or whether this interface could be grown. Other faces, endings or oxygen contents can give very different values."], "caution": "Some of these results are doubtful; see the notes after them.", "substrate": {"formula": "CaNb2O4", "space_group": "Pbcm", "lattice_lengths_A": [5.048, 11.88, 5.831], "face": "(010)", "cells_in_the_ending": 1, "outer_planes_before_relaxing": "Ca, O₄ at 1.6 Å, Nb₄ at 2.9 Å (the cut goes through a plane of Ca₂, and leaves it partly filled, with Ca)", "on_the_relaxed_bare_face": "each element's outermost atom lies at a depth of 0.0 Å for Ca, 1.4 Å for O and 2.7 Å for Nb", "hse06_gap_eV": 2.09, "r2scan_rvv10_gap_without_spin_orbit_coupling_eV": 1.5, "spin_orbit_coupling_included": true, "bare_ionisation_energy_eV": 2.35, "bare_electron_affinity_eV": 0.25}, "film": {"formula": "V2AlC", "space_group": "P6_3/mmc", "lattice_lengths_A": [2.88, 2.88, 13.097], "face": "(0001)", "cells_in_the_ending": 1, "outer_planes_before_relaxing": "V, C at 1.1 Å, V at 2.3 Å", "on_the_relaxed_bare_face": "each element's outermost atom lies at a depth of 0.0 Å for V, 1.0 Å for C and 4.3 Å for Al", "note": "The lattice lengths are the unstrained crystal's, and the bare levels the strained film's.", "bare_work_function_eV": 4.86}, "fit": "4 cells of V₂AlC(0001) on 1 of CaNb₂O₄(010), with [1-100] along [100], in 29.4 Å² and 88 atoms; the film is strained by +1.2% and +1.2% in the plane and −0.8% along its normal", "values": {"electron_barrier_eV": 2.07, "hole_barrier_eV": 0.02, "work_of_separation_J_per_m2": 1.13, "shortest_distance_across_A": 3.04, "interface_dipole_eV": 2.54}, "standard_errors": {"work_of_separation_J_per_m2": 0.03, "electron_barrier_eV": 0.2, "hole_barrier_eV": 0.2, "interface_dipole_eV": 0.21, "shortest_distance_across_A": 0.01}, "definitions": {"electron_barrier_eV": "The substrate's conduction edge less the Fermi level.", "hole_barrier_eV": "The Fermi level less the substrate's valence edge.", "work_of_separation_J_per_m2": "The energy to part the interface into two relaxed slabs, with the film still strained.", "shortest_distance_across_A": "The shortest distance between an atom of the substrate and one of the film.", "interface_dipole_eV": "How far joining raises the film's levels against the substrate's, from where a common vacuum level puts them.", "standard_errors": "Rough allowances for tied endings, a field in a slab, charge in r²SCAN's bands or a semimetal's gap on the k-mesh. They aren't statistical, and leave out the method's own error."}, "search": ["the learned potential PET-MAD, with D3's dispersion, relaxed 64 placings of 4 pairs of endings, and has a work of separation of 1.60 J/m² for this one", "CaNb₂O₄ ends, before relaxing and in one cell of its face, in Ca, O₄ at 1.6 Å, Nb₄ at 2.9 Å (the cut goes through a plane of Ca₂, and leaves it partly filled, with Ca)", "V₂AlC ends, before relaxing and in one cell of its face, in V, C at 1.1 Å, V at 2.3 Å"], "other_endings": ["in the same DFT with CaNb₂O₄ ending in Ca, O₄ at 1.7 Å, Nb₄ at 3.0 Å (the cut goes through a plane of Ca₂, and leaves it partly filled, with Ca), which ranks 0.09 J/m² behind: electron barrier 2.08 eV, hole barrier 0.01 eV, dipole +2.42 eV and work of separation 1.18 J/m², with a bare ionisation energy of 2.45 eV for CaNb₂O₄ and V–Ca nearest across (its joined cell's furthest atom, of Ca, moved 0.23 Å; less sure, for charge in r²SCAN's own bands and states deep in a bare slab's gap)", "in the same DFT with V₂AlC ending in Al, V at 2.1 Å, which ranks 0.18 J/m² behind: electron barrier 2.06 eV, hole barrier 0.04 eV, dipole +1.92 eV and work of separation 0.88 J/m², with a bare work function of 4.23 eV for V₂AlC and Al–Ca nearest across (its joined cell's furthest atom, of Ca, moved 0.19 Å; less sure, for charge in r²SCAN's own bands and states deep in a bare slab's gap)", "another pair of endings ties with the first, in this ranking or in the potential's alone, so its values could have come first"], "bonding": "shortest distance across 3.04 Å (V–Ca, the film's atom first); contacts within 1.17 times their covalent radii and 0.7 Å of both atoms' shortest: V–Ca 3.4 per nm² at 3.04 Å", "structure": {"cell_A": [[5.048, 0.0, 0.0], [0.0, 5.831, 0.0], [0.0, 0.0, 50.4]], "symbols": "Ca O O O O Nb Nb Nb Nb O O O O Ca Ca O O O O Nb Nb Nb Nb O O O O Ca Ca O O O O Nb Nb Nb Nb O O O O Ca Ca O O O O Nb Nb Nb Nb O O O O Ca Al V C V Al V C V Al V C V Al V C V Al V C V Al V C V Al V C V Al V C V", "substrate_atoms": 56, "positions_from_the_learned_potential_A": [[0.89, 4.37, 6.7], [0.05, 2.9, 8.05], [0.05, 0.01, 8.06], [2.58, 4.37, 8.04], [2.55, 1.45, 8.12], [4.24, 4.37, 9.34], [1.74, 0.01, 9.38], [1.74, 2.9, 9.37], [4.23, 1.46, 9.34], [2.57, 4.37, 10.64], [2.59, 1.46, 10.67], [0.02, 2.92, 10.69], [0.02, 5.82, 10.69], [0.97, 1.46, 12.27], [4.08, 4.37, 12.36], [5.01, 2.89, 13.95], [5.01, 0.03, 13.95], [2.49, 4.37, 13.98], [2.46, 1.46, 14.02], [0.8, 4.37, 15.24], [3.31, 0.0, 15.29], [3.31, 2.92, 15.29], [0.8, 1.46, 15.33], [2.46, 4.37, 16.55], [2.49, 1.46, 16.59], [5.01, 2.94, 16.62], [5.01, 5.8, 16.62], [4.08, 1.46, 18.21], [0.97, 4.37, 18.3], [0.04, 2.89, 19.89], [0.04, 0.03, 19.89], [2.56, 4.37, 19.92], [2.59, 1.46, 19.96], [4.24, 4.37, 21.18], [1.74, 0.0, 21.23], [1.74, 2.92, 21.23], [4.24, 1.46, 21.27], [2.59, 4.37, 22.49], [2.56, 1.46, 22.53], [0.04, 2.94, 22.56], [0.04, 5.8, 22.56], [0.97, 1.46, 24.15], [4.08, 4.37, 24.24], [5.02, 2.91, 25.82], [5.02, 0.01, 25.82], [2.46, 4.37, 25.84], [2.47, 1.46, 25.86], [0.82, 4.38, 27.17], [3.31, 5.83, 27.13], [3.31, 2.92, 27.13], [0.81, 1.46, 27.18], [2.5, 4.38, 28.36], [2.5, 1.46, 28.42], [4.99, 2.91, 28.41], [4.99, 0.02, 28.41], [4.15, 1.45, 30.03], [3.46, 5.7, 43.7], [4.31, 1.32, 41.51], [0.11, 5.7, 40.4], [3.47, 5.7, 39.28], [4.31, 1.32, 37.15], [3.47, 5.68, 34.99], [0.11, 5.68, 33.89], [4.32, 1.32, 32.91], [3.46, 2.79, 43.7], [4.31, 4.24, 41.51], [0.11, 2.78, 40.4], [3.47, 2.78, 39.28], [4.31, 4.24, 37.15], [3.46, 2.81, 34.99], [0.11, 2.79, 33.89], [4.31, 4.24, 32.79], [0.94, 1.33, 43.7], [1.79, 2.78, 41.51], [2.63, 1.32, 40.4], [0.95, 1.32, 39.28], [1.79, 2.78, 37.15], [0.95, 1.32, 35.01], [2.62, 1.33, 33.91], [1.78, 2.76, 32.81], [0.94, 4.24, 43.7], [1.79, 5.7, 41.51], [2.63, 4.24, 40.4], [0.95, 4.24, 39.28], [1.79, 5.7, 37.15], [0.96, 4.24, 34.98], [2.62, 4.24, 33.84], [1.79, 5.73, 32.81]], "relaxed_positions_A": [[0.89, 4.37, 6.7], [0.05, 2.9, 8.05], [0.05, 0.01, 8.06], [2.58, 4.37, 8.04], [2.55, 1.45, 8.12], [4.24, 4.37, 9.34], [1.74, 0.01, 9.38], [1.74, 2.9, 9.37], [4.23, 1.46, 9.34], [2.57, 4.37, 10.64], [2.59, 1.46, 10.67], [0.02, 2.92, 10.69], [0.02, 5.82, 10.69], [0.97, 1.46, 12.27], [4.08, 4.37, 12.36], [5.01, 2.89, 13.95], [5.01, 0.03, 13.95], [2.49, 4.37, 13.98], [2.46, 1.46, 14.02], [0.8, 4.37, 15.24], [3.31, 0.0, 15.29], [3.31, 2.92, 15.29], [0.8, 1.46, 15.33], [2.46, 4.37, 16.55], [2.49, 1.46, 16.59], [5.01, 2.94, 16.62], [5.01, 5.8, 16.62], [4.08, 1.46, 18.21], [0.97, 4.37, 18.3], [0.04, 2.89, 19.89], [0.04, 0.03, 19.89], [2.56, 4.37, 19.92], [2.59, 1.46, 19.96], [4.24, 4.37, 21.18], [1.74, 0.0, 21.23], [1.74, 2.92, 21.23], [4.24, 1.46, 21.27], [2.59, 4.37, 22.49], [2.56, 1.46, 22.53], [0.04, 2.94, 22.56], [0.04, 5.8, 22.56], [0.97, 1.46, 24.15], [4.08, 4.37, 24.24], [5.01, 2.9, 25.81], [5.01, 0.01, 25.81], [2.46, 4.37, 25.84], [2.45, 1.46, 25.87], [0.81, 4.37, 27.16], [3.3, 5.82, 27.12], [3.3, 2.92, 27.12], [0.8, 1.46, 27.17], [2.48, 4.37, 28.34], [2.5, 1.46, 28.41], [4.97, 2.9, 28.41], [4.97, 0.02, 28.4], [4.15, 1.46, 29.95], [3.47, 5.7, 43.79], [4.31, 1.32, 41.6], [0.11, 5.7, 40.49], [3.48, 5.7, 39.37], [4.32, 1.32, 37.24], [3.47, 5.69, 35.08], [0.12, 5.69, 33.96], [4.31, 1.33, 32.98], [3.47, 2.79, 43.79], [4.31, 4.24, 41.6], [0.11, 2.78, 40.49], [3.48, 2.78, 39.37], [4.32, 4.24, 37.24], [3.47, 2.79, 35.08], [0.11, 2.79, 33.97], [4.34, 4.24, 32.89], [0.94, 1.33, 43.79], [1.79, 2.78, 41.6], [2.63, 1.33, 40.49], [0.95, 1.32, 39.37], [1.79, 2.78, 37.24], [0.95, 1.32, 35.09], [2.62, 1.32, 33.98], [1.79, 2.76, 32.9], [0.94, 4.24, 43.79], [1.79, 5.7, 41.6], [2.63, 4.24, 40.49], [0.95, 4.24, 39.37], [1.79, 5.7, 37.24], [0.96, 4.24, 35.07], [2.64, 4.24, 33.91], [1.79, 5.72, 32.89]], "largest_force_eV_per_A": 0.042}, "notes_on_the_results": {"warnings": ["Alone, the slab of CaNb₂O₄ has states deep in its gap, as a face that isn't fully reconstructed does. Its bare levels, the dipole and the work may therefore be far from a real surface's, and so may the line-up where the crystals hardly bond.", "The Fermi level has reached r²SCAN's own valence band, whose carriers hold it back, so the barriers are less sure. The edges are read just behind the relaxed atoms."]}, "run_times": ["structure search with the learned potential PET-MAD and D3 (88 atoms): 217 s on 16 vCPUs (AMD EPYC).", "r²SCAN+rVV10 potentials and edges of a bulk crystal in our DFT code (28 atoms): 12 s on 16 vCPUs (Intel Xeon).", "HSE06 band edges of a bulk crystal in our DFT code (28 atoms): 9 s on 60 vCPUs (AMD EPYC).", "r²SCAN+rVV10 relaxation of a slab in our DFT code, 5 runs (56 to 88 atoms): 219 to 2,564 s each on 16 vCPUs (AMD EPYC).", "r²SCAN+rVV10 single point of a slab in our DFT code, 5 runs (56 to 88 atoms): 213 to 1,271 s each on 16 vCPUs (AMD EPYC, Intel Xeon).", "r²SCAN+rVV10 relaxation of a slab in our DFT code, 2 runs (32 atoms): 18 to 27 s each on 16 vCPUs (AMD EPYC).", "r²SCAN+rVV10 single point of a slab in our DFT code, 2 runs (32 atoms): 9 to 15 s each on 16 vCPUs (AMD EPYC)."]}